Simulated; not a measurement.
{"series": "Pairs of Si on a site of Hf with a defect on a site of O in polar orthorhombic HfO2, at the charge -1", "what_changes": "the partner", "about": "These values are gathered from the members' own records, and the series may have further members that aren't given here. A pair of members is compared in the methods that have both. The methods disagree on it if two put it in opposite orders, each by more than any stated margin, and it's otherwise too close to tell if one is within that margin. Signs are counted likewise. A percentage is null where the mean size is within the margin. Agreement between methods doesn't show that they're right.", "quantities": [{"quantity": "the relaxation volume with the Fermi level tied to the valence band's edge, in Å³", "methods_and_checks": ["Plane-wave PAW DFT, from supercells' stresses, with each method on its own lattice. Against measurements, and as a share of their mean size, HSE06 missed the volumes of 12 dopants in Si, Ge, GaAs and diamond by 20% on average, the pressure shifts of 16 levels in Si, Ge, GaAs and InP by 19%, and the traceless dipoles of 6 defects in Si and diamond by 26%, with every clear sign right. Most of those levels' shifts are largely the band's own. No other host was checked, and so no oxide or nitride."], "members": [{"member": "F on a site of O", "HSE06": 9.4, "DD-r²SCAN": 9.4, "r²SCAN": 9.3}, {"member": "N on a site of O", "HSE06": 3.7, "DD-r²SCAN": 3.7, "r²SCAN": 3.8}], "agreement": {"margin": 0.7, "all methods": {"on_each_member's_sign": {"agree": 2, "disagree": 0}, "on_each_pair's_order": {"agree": 1, "disagree": 0}}, "DD-r²SCAN against HSE06": {"on_each_member's_sign": {"agree": 2, "disagree": 0}, "on_each_pair's_order": {"agree": 1, "disagree": 0}, "mean_difference": 0.0, "mean_absolute_difference_as_percent_of_the_mean_size": 0.0, "mean_absolute_difference_in_changes_between_members_as_percent_of_their_mean_size": 0.0}, "r²SCAN against HSE06": {"on_each_member's_sign": {"agree": 2, "disagree": 0}, "on_each_pair's_order": {"agree": 1, "disagree": 0}, "mean_difference": 0.0, "mean_absolute_difference_as_percent_of_the_mean_size": 1.5, "mean_absolute_difference_in_changes_between_members_as_percent_of_their_mean_size": 3.5}}}]}